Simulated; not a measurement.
{"reaction": "Pt(CH3)2(CO) + HCl → PtH(CH3)2Cl(CO)", "what": "Oxidative addition in the gas: the metal inserts into the Cl–H bond of HCl.", "about": "One reaction of two uncharged molecules in the gas. The first is a precursor for atomic layer or chemical vapour deposition, a fragment of one or the product of its earlier exchanges, and the other a co-reactant, etchant, by-product or radical that it may meet. Such reactions run where doses overlap, and are only analogues of those on a surface. The reaction was listed by rule, so the same pair may react faster in another way, and its molecules may never have been made. Each is taken as a monomer, though some, such as BH3 and many of Al's, dimerise. Formulas show which atoms are joined, and no multiple bonds.", "method": {"program": "PySCF 2.15.1, in Gaussian basis sets with density fitting. Elements beyond Kr have scalar-relativistic core potentials, and lighter ones no relativity.", "search": "The learned potential OrbMol-v2 searched each molecule's shapes, conformers and spins. It sought the path from random guesses with the bonds half made, and by drawing the free molecules together, and followed each saddle down on both sides. Isomers of one complex are taken to interconvert freely.", "structures": "The lowest few forms of each molecule and the lowest path's saddles were relaxed in ωB97X-D3(BJ), in def2-TZVP with def2-SVP on C and H. So were that path's intermediates, and the reactants' complex and the deepest one where the potential binds them by over 34 kJ/mol, in one whole spin. That functional also gave the harmonic vibrations (by finite differences), the dipoles, the Mayer bond orders and the Hirshfeld charges, whose free atoms are spherical, spin-restricted Hartree–Fock ones.", "energies": "Single points on those structures in def2-TZVPD, with no counterpoise correction. ωB97M-V is the main method, and each molecule has the spin that is lowest in it. Open shells are unrestricted, and so is a singlet saddle, pair's complex or molecule with a partly filled d shell, where ωB97X-D3(BJ) finds that lower. Those states were tested for stability only in that functional, from which the others start. The d⁰ molecules of Cr, Ru and Os were tested too, unless a doubt says otherwise, but are taken as open shells only where all four functionals prefer that by 8 kJ/mol or more, since exact exchange favours it. Other singlet molecules are restricted and untested. r²SCAN has no exact exchange, and usually puts barriers too low. Spin–orbit coupling is left out, but for the levels of free O, OH and halogen atoms, which are from separate first-order PBE0 runs in our DFT code.", "CCSD(T)": "On restricted Hartree–Fock orbitals with a frozen core, in def2-TZVPP, plus MP2's change on going to def2-QZVPP. It isn't extrapolated to a complete basis. Transition metals' outer s and p shells, and the d shells of Ga to Br and In to I, are correlated in these valence bases with no counterpoise correction, which overbinds their saddles and complexes (by up to 26 kJ/mol, or 39%, in a few tests in MP2).", "thermal_terms": "Ideal gases at 1 bar, of rigid rotors with unscaled harmonic vibrations, each in one conformer. The entropy of modes under about 100 cm⁻¹ is damped by Grimme's formula. All the methods share these terms.", "rates": "Transition-state theory from the free reactants over each saddle, with Eckart's tunnelling. That is in series with their meeting, as hard spheres 5 Å across, and with the products' parting, by detailed balance with such a meeting (or for a single product, with its falling apart at kT/h). They're forward rates, in the limit of high pressure, with any complex in a steady state. An error of 10 kJ/mol changes one eightfold at 300 °C. The shared entropies' error can be tenfold too, and isn't in the spread."}, "known_errors": ["Against measurements on small molecules, ωB97M-V missed three of our five marks. Its reaction enthalpies are off by 7 kJ/mol on average (8%) in 27 cases with no transition metal, which passed, and by 20 (24%) in 14 with one, which missed. Its 16 rates of abstraction are off threefold on average, which passed. Its 12 other rates are off twentyfold, and their changes between like cases by 106%, which missed. The worst are its only two of transition metals: Ti(NMe2)4 with NH3 is ten million times too slow, for no known reason, and Fe(CO)4 with H2, which changes spin, 20,000 times too fast. Its 20 activation energies are off by 7 kJ/mol (42%), which missed. In that order CCSD(T), which lacks that Ti case, is off by 6%, 16%, elevenfold, eightfold and 21%. Four more cases have no calculated rate. Nearly all the rates are of silanes and germanes, and none is of Mo, W, Ru, Rh or Ir, nor of an exchange between centres, a silylation, an addition to an oxo or a transfer of O.", "In 47 random cases with a rate, most of them small, a separate search from other random starts gave one over ten times higher in 1 (2%), by 300,000 times, and over ten times lower in 2.", "DFT refines only the potential's lowest saddle for a stage, unless that fails. "], "molecules": {"Pt(CH3)2(CO)": {"spin": "singlet", "charges_e": ["Pt +0.26"], "dipole_D": 0.63, "symmetry_number": 1}, "HCl": {"spin": "singlet", "reacting_bonds": ["Cl–H 1.28 Å, order 0.99"], "charges_e": ["Cl -0.13"], "dipole_D": 1.26, "symmetry_number": 1}, "PtH(CH3)2Cl(CO)": {"spin": "singlet", "reacting_bonds": ["Pt–Cl 2.34 Å, order 0.72", "Pt–H 1.53 Å, order 0.82"], "charges_e": ["Pt +0.40"], "dipole_D": 4.58, "symmetry_number": 1}}, "the_parted_bond_in_the_product": "Cl–H 3.68 Å, order 0.06", "reaction_enthalpy_at_298_K_kJ_mol": {"ωB97M-V": -45.5, "PW6B95-D3(BJ)": -34.5, "PBE0-D3(BJ)": -42.3, "r²SCAN-D4": -51.8, "CCSD(T)": -49.2, "range": "17.3 kJ/mol, 39% of their mean size", "signs": "agree"}, "of_which_zero_point_kJ_mol": 11.6, "reaction_entropy_at_298_K_J_mol_K": -141.4, "ωB97M-V_reaction_free_energy_at_1_bar_kJ_mol": {"100 °C": 7.4, "200 °C": 21.8, "300 °C": 36.1, "400 °C": 50.3}, "paths": [{"whole_spin": "singlet", "tries": 192, "path": "The lowest found. A lower one may exist.", "stages": [{"saddle_between": "the reactants' complex and the product, by descents in DFT", "imaginary_mode_cm-1": "672i", "enthalpy_over_the_free_reactants_at_298_K_kJ_mol": {"ωB97M-V": -2.2, "PW6B95-D3(BJ)": 0.1, "PBE0-D3(BJ)": -9.4, "r²SCAN-D4": -21.2, "CCSD(T)": -8.4, "range": "21.3 kJ/mol, 258% of their mean size", "signs": "too near zero to tell"}, "of_which_zero_point_kJ_mol": 4.2, "entropy_at_298_K_J_mol_K": -145.4, "parting": ["Cl–H 1.79 Å, order 0.31"], "forming": ["Pt–Cl 2.43 Å, order 0.56", "Pt–H 1.57 Å, order 0.71"], "charge_on_the_first_reactants_atoms_e": 0.18, "structure_Å": "Pt 0.00 0.00 0.00; C -1.87 -0.35 -0.77; H -2.67 0.04 -0.14; H -1.90 0.18 -1.74; H -2.05 -1.42 -0.97; C 0.55 -1.75 -0.91; H 1.62 -1.93 -0.77; H 0.33 -1.67 -1.99; H -0.01 -2.61 -0.52; C -0.59 1.71 0.87; O -0.93 2.66 1.38; Cl 2.19 0.22 1.02; H 0.61 -0.57 1.33"}], "lowest_complexes_found": [{"what": "the reactants' complex", "enthalpy_over_the_free_reactants_at_298_K_kJ_mol": {"ωB97M-V": -43.5, "PW6B95-D3(BJ)": -37.0, "PBE0-D3(BJ)": -41.9, "r²SCAN-D4": -42.2, "range": "6.5 kJ/mol, 16% of their mean size", "signs": "agree"}, "entropy_at_298_K_J_mol_K": -136.4, "parting": ["Cl–H 1.29 Å, order 0.94"], "forming": ["Pt–Cl 2.53 Å, order 0.28", "Pt–H 2.94 Å, order 0.00"], "charge_on_the_first_reactants_atoms_e": -0.17}]}], "rates": {"°C": [100, 200, 300, 400], "log10_rate_constant_cm3_per_molecule_and_s": {"ωB97M-V": [-13.6, -13.5, -13.4, -13.3], "PW6B95-D3(BJ)": [-13.9, -13.7, -13.6, -13.4], "PBE0-D3(BJ)": [-12.7, -12.7, -12.8, -12.7], "r²SCAN-D4": [-11.0, -11.4, -11.7, -11.8], "CCSD(T)": [-12.8, -12.9, -12.9, -12.8], "range": [2.9, 2.3, 1.9, 1.6]}, "ωB97M-V_log10_chance_per_collision": [-4.2, -4.2, -4.1, -4.0], "ωB97M-V_limited_at_300_°C_by": "a saddle", "ωB97M-V_tunnelling_factor_at_the_highest_saddle": [1.1, 1.1, 1.0, 1.0]}, "doubts": ["A single product has to lose its energy in collisions, so at a reactor's low pressure the rate can be far lower, or the product may fall apart in another way.", "Some of these results are doubtful; see the notes after them."], "notes_on_the_results": {"doubts": ["In ωB97X-D3(BJ) PtH(CH3)2Cl(CO) has a singlet form at least 115 kJ/mol lower, in which a new C–H bond has formed, so it may not last.", "Its highest saddle lies below the free reactants in electronic energy, where transition-state theory overstates the rate. No barrier was sought on the way into the complex before it."]}, "run_times": ["search over shapes, conformers and spins, with the learned potential OrbMol-v2, 3 runs (2 to 13 atoms): 10 to 76 s each on 4 vCPUs (AMD EPYC).", "ωB97X-D3(BJ) relaxations and vibrations, and single points in four functionals, in PySCF, 2 runs (11 to 13 atoms): 239 to 1,085 s each on 8 vCPUs (Intel Xeon).", "ωB97X-D3(BJ) relaxations and vibrations, and single points in four functionals, in PySCF (2 atoms): 8 s on 4 vCPUs (AMD EPYC).", "search for a reaction's path, with the learned potential OrbMol-v2, 2 runs (13 atoms): 231 to 433 s each on 16 vCPUs (AMD EPYC).", "ωB97X-D3(BJ) saddle search and vibrations, and single points in four functionals, in PySCF (13 atoms): 1,931 s on 8 vCPUs (Intel Xeon).", "ωB97X-D3(BJ) relaxation of a complex, its vibrations, and single points in four functionals, in PySCF (13 atoms): 903 s on 8 vCPUs (Intel Xeon).", "CCSD(T) in a triple-zeta basis, and MP2 in that and a quadruple-zeta one, in PySCF, 3 runs (11 to 13 atoms): 671 to 3,019 s each on 16 vCPUs (AMD EPYC).", "CCSD(T) in a triple-zeta basis, and MP2 in that and a quadruple-zeta one, in PySCF (2 atoms): 4 s on 4 vCPUs (AMD EPYC)."]}